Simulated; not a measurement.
{"formula": "Ba4CaIr3O12", "space_group": "C2/m", "property": "magnetic ground state among collinear orders", "method": {"name": "r²SCAN", "program": "The DFT code, and the DFT code for spin–orbit coupling, in r²SCAN's locally collinear form", "known_error": "On oxides and halides that come out as metals without a U in our tests, it told rightly whether a magnet has a net moment or is an antiferromagnet in 25 of 44, and gave moments to 32 of 38 that have no magnetic order. Its competing phases and elements may have used any of our builds. Put on one zero, their energies agreed within 0.13 meV per atom in nine of ten, but about one magnetic run in fifty ended in another state."}, "notes": ["The moments are spins alone, and a site's is that within a sphere whose radius is about 0.4 of its atom's shortest bond. That holds only a third to three quarters of a 4d or 5d ion's spin.", "A label such as Ir2 counts that element's sites, in the structure's order.", "The values with spin–orbit coupling rest on a further run, with no atom moved and the spins started along c. All the others leave it out.", "Without a U, r²SCAN can turn an insulating oxide or halide with moments into a metal.", "The magnetic orders were compared without spin–orbit coupling, which is strong on Ir, and can change which is lowest.", "r²SCAN can give a metal moments that are too large, or that the real one lacks, and can choose the wrong order."], "caution": "Some of these results are doubtful; see the notes after them.", "values": {"magnetic_order": "antiferromagnetic", "kind_of_order_is_decided_in_this_method": true, "net_moment_μB_per_formula_unit": 0.0, "site_moments_μB": {"Ir2": [0.68, -0.68], "O1": [0.14, -0.14], "O2": [0.06, -0.06], "O3": [0.16, -0.16], "O4": [0.08, -0.08]}, "with_spin_orbit": {"sizes_of_spin_moments_μB": {"Ir": {"from": 0.0, "to": 0.65}, "O": {"from": 0.06, "to": 0.14}}}, "without_it_on_the_same_k_points": {"sizes_of_spin_moments_μB": {"Ir": {"from": 0.0, "to": 0.69}, "O": {"from": 0.06, "to": 0.16}}}, "list_of_orders": [{"order": "the ground state's order (spins opposed in all of the Ir2–Ir2 pairs at 5.06 Å, none at 5.82 Å and none at 5.87 Å)", "energy_meV_per_magnetic_atom": -17.0}, {"order": "spins opposed in all of the Ir2–Ir2 pairs at 5.06 Å, 1/3 at 5.82 Å and none at 5.87 Å", "energy_meV_per_magnetic_atom": -14.4}, {"order": "spins opposed in all of the Ir2–Ir2 pairs at 5.06 Å, all at 5.82 Å and none at 5.87 Å", "energy_meV_per_magnetic_atom": -8.4}, {"order": "parallel spins (0.5 μB on Ir)", "energy_meV_per_magnetic_atom": 0}]}, "structure": {"cell": {"a": 10.231, "b": 5.866, "c": 10.557, "beta": 111.73}, "sites": [["Ba", "4i", 0.1289, 0, 0.3817], ["Ba", "4i", 0.2827, 0, 0.8655], ["Ca", "2a", 0, 0, 0], ["Ir", "2d", 0, 0.5, 0.5], ["Ir", "4i", 0.4252, 0, 0.2412], ["O", "4i", 0.2351, 0, 0.1123], ["O", "4i", 0.3761, 0, 0.6113], ["O", "8j", 0.0228, 0.2665, 0.8573], ["O", "8j", 0.1192, 0.2683, 0.6364]], "relaxed_in": "r²SCAN", "starting_structure": "a guess, made by putting other elements into another crystal's structure, and relaxing or resizing it with learned potentials"}, "ground_state": {"method": "r²SCAN", "program": "The DFT code, and the DFT code for spin–orbit coupling, in r²SCAN's locally collinear form", "energy_above_hull_meV_per_atom": 2}, "notes_on_the_results": {"notes": ["By their coarse meshes of k-points, the list's energies can be several meV off.", "Spins are opposed in all of the Ir2–Ir2 pairs at 5.10 Å and in none at 5.82 Å. The spins form (001) layers 4.7 to 5.1 Å apart, two up and two down.", "This is the lowest state found from 13 collinear starts. The list's distances and energies, per magnetic atom, are from rougher runs with fewer k-points, on the structure relaxed from parallel spins. With the two compared states relaxed and with the full k-points, this state lies 20 meV per magnetic atom below parallel spins. The list leaves out further states, from +0.9 up. The atoms that count as magnetic here are 2/3 of the Ir.", "The spins' common axis was held where it started, and another may be lower in energy.", "With spin–orbit coupling, Ir's spin density can point many ways within each atom, and r²SCAN has no unique form for that. The run with it takes the locally collinear form, which follows the spin's direction at each point. The gap and Ir's spin can depend strongly on that choice, and on the code. The projected form, which is the DFT code's default and takes only the spin along one axis, tends to give narrower gaps, and the multicollinear form wider ones. None is known to be the most accurate.", "The integral of the spin density's size, whatever its direction, is 3.55 μB per formula unit with the coupling and 3.76 without it."]}}